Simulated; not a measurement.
{"formula": "Rb6OsP4", "space_group": "P6_3mc", "property": "orbital make-up of the electronic states", "method": {"name": "r²SCAN+rVV10, with Löwdin's projections of the states", "program": "our DFT code", "known_error": "In our tests on 61 crystals, our DFT code and VASP agreed within 0.05 eV on a centre and 1 point on a share nine times in ten, but another choice of orbitals often changes a share by 10 to 60% of itself, and typically moves a centre by 0.1 eV, or by 0.3 for an early metal's d and 0.7 for a metal's p."}, "notes": ["Our DFT code projects the states on free atoms' orbitals, made orthogonal by Löwdin's method, and our own script averages over energy, so counts and shares are approximate.", "A shell's centre is the mean energy of the middle 80% of its filled states, over all its element's atoms, and its marks are the means around their 10% and 90% points. Its count includes its share of the bonds, so a formally empty shell has one too.", "Energies are from the valence-band top, and states are counted down to −12 eV, or −17 for Rb 4p and P 3p. A shell may have gaps between its marks, so its centre is a mean and needn't be a level. Weight in a distant band can pull a mark far out, and the centre too.", "The shares of the highest filled and the lowest empty state are means over any states that are degenerate with them. Those within 0.3 eV can differ, since a flatter band nearby can outweigh that state.", "These states are calculated without spin–orbit coupling, which would split Os 5d and Rb 4p, and could mix or swap the make-up of the band edges.", "The remaining notes are on the crystal's structure and ground state.", "The magnetic orders were compared without spin–orbit coupling, which is strong on Os, and can change which is lowest.", "r²SCAN+rVV10 can choose the wrong magnetic order, or give one to a crystal that really has none."], "caution": "Some of these results are doubtful; see the notes after them.", "values": {"filled_shells": {"Rb 4p": {"electrons_per_atom": 6.0, "centre_eV": -12.5, "lower_mark_eV": -12.9, "upper_mark_eV": -12.1}, "Os 5d": {"electrons_per_atom": 6.8, "centre_eV": -3.85, "lower_mark_eV": null, "upper_mark_eV": -2.2}, "P 3p": {"electrons_per_atom": 4.2, "centre_eV": -2.17, "lower_mark_eV": -4.0, "upper_mark_eV": -0.7}}, "shares_within_0.3_eV_of_the_valence_band_top_percent": {"P 3p": 44, "Os 5d": 27, "the rest": 29}, "shares_within_0.3_eV_of_the_conduction_band_bottom_percent": {"P 3p": 26, "Os 5d": 21, "the rest": 53}, "shares_of_the_highest_filled_state_percent": {"P 3p": 54, "Os 5d": 29, "the rest": 17}, "shares_of_the_lowest_empty_state_percent": {"P 3p": 28, "Os 5d": 24, "the rest": 48}}, "structure": {"cell": {"a": 10.311, "c": 8.196}, "sites": [["Rb", "6c", 0.1435, 0.8565, 0], ["Rb", "6c", 0.4664, 0.5336, 0.3132], ["Os", "2b", "1/3", "2/3", 0.7065], ["P", "2b", "1/3", "2/3", 0.9824], ["P", "6c", 0.2132, 0.7868, 0.6194]], "relaxed_in": "r²SCAN+rVV10", "starting_structure": "a guess, made by putting other elements into another crystal's structure, and relaxing or resizing it with learned potentials"}, "ground_state": {"method": "r²SCAN+rVV10", "program": "our DFT code", "energy_above_hull_meV_per_atom": 32, "magnetic_order": "antiferromagnetic"}, "notes_on_the_results": {"notes": ["Part of Os 5d lies far down, among the s bands, which pull its lower mark down to −6.5 eV, so that isn't given as a value.", "The highest energy at which Rb 4p holds most of the states is −11.98 eV, and the next band begins 1.20 eV above that.", "The rest of the states lies in shells that aren't named, such as most elements' outer s, or in no orbital, as between the atoms. At the conduction-band bottom it is so large that the named shells are a poor description. Most metals' empty p shells aren't projected on, so their neighbours' counts and shares take in part of that weight.", "The remaining notes are on the crystal's structure and ground state.", "Calculated moments can open a gap as narrow as this crystal's in one that is really a metal, as r²SCAN's do in TaSe₂, though a real gap may also be wider."]}, "run_times": {"this_property": ["Our DFT code, r²SCAN+rVV10 single point with density of states (44 atoms, 4×4×4 k-mesh, 7×7×7 k-mesh for the density of states, spin-polarised): 57 min on 16 vCPUs (Intel Xeon)."]}}